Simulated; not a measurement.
{"series": "Adsorption of the methylchlorosilanes on aminated monoclinic HfO₂(001), with 3.8 bridging NH₂ and 3.8 bridging OH per nm², beyond DFT", "what_changes": "the number of Cl", "about": "These values are gathered from the members' own records, and the series may have further members that aren't given here. A pair of members is compared in the methods that have both. The methods disagree on it if two put it in opposite orders, each by more than any stated margin, and it's otherwise too close to tell if one is within that margin. Signs are counted likewise. A percentage is null where the mean size is within the margin. Agreement between methods doesn't show that they're right.", "quantities": [{"quantity": "adsorption energy, in eV", "methods_and_checks": ["Plane-wave PAW DFT, with one adsorbate in a periodic slab's cell. A learned potential proposed the poses, r²SCAN+rVV10 relaxed the best, and the other functionals took its lowest structure, which they relaxed again on metals and left as it was elsewhere, so another form may be lower in them. Each value is for the lowest structure found in which the adsorbate stays whole, counted from the clean slab and the free adsorbate, and is negative for binding. A member that reacted in every start, or in effect in its lowest structure, is missing. Reactions weren't searched for and no barrier was calculated, so a member with no remark on a lower product may be only metastable too. Members can also differ in their cell, as each one's coverage shows, and unlike surfaces in their slab's thickness and in how fully they're ended. The methods beyond DFT are single points on r²SCAN+rVV10's structures. The RPA takes the whole slab and PBEsol's orbitals, and rSE adds renormalised single excitations. A CCSD(T)-corrected value is RPA+rSE's on the slab, or failing that r²SCAN+rVV10's, plus CCSD(T)'s difference from it on a capped cluster."], "members": [{"member": "SiMe3Cl", "note": "0.9 per nm²; Cl partly bonded to the surface's Hf at 3.42 Å; counted from a metastable form of the clean slab; the search also met a lower product of a reaction, at -1.07 eV in r²SCAN+rVV10; in r²SCAN+rVV10 its class is unchecked against measurements; in RPA+rSE its class is unchecked against measurements", "RPA+rSE": -0.49, "RPA": -0.36, "r²SCAN+rVV10": -0.54, "rev-vdW-DF2": -0.43, "RPBE-D3": -0.52, "HSE06-D3": -0.66, "ωB97M-V": -0.59}, {"member": "SiCl4", "note": "0.9 per nm²; Si bonded to the surface's O at 1.66 Å, hydrogen-bonded; counted from a metastable form of the clean slab; in r²SCAN+rVV10 its class is unchecked against measurements; in RPA+rSE its class is unchecked against measurements", "RPA+rSE": -1.35, "RPA": -1.05, "r²SCAN+rVV10": -1.37, "rev-vdW-DF2": -1.05, "RPBE-D3": -0.86, "HSE06-D3": -1.6, "ωB97M-V": -1.5}], "agreement": {"margin": 0.05, "all methods": {"on_each_member's_sign": {"agree": 2, "disagree": 0}, "on_each_pair's_order": {"agree": 1, "disagree": 0}}, "RPA against RPA+rSE": {"on_each_member's_sign": {"agree": 2, "disagree": 0}, "on_each_pair's_order": {"agree": 1, "disagree": 0}, "mean_difference": 0.215, "mean_absolute_difference_as_percent_of_the_mean_size": 23.4, "mean_absolute_difference_in_changes_between_members_as_percent_of_their_mean_size": 19.8}, "r²SCAN+rVV10 against RPA+rSE": {"on_each_member's_sign": {"agree": 2, "disagree": 0}, "on_each_pair's_order": {"agree": 1, "disagree": 0}, "mean_difference": -0.035, "mean_absolute_difference_as_percent_of_the_mean_size": 3.8, "mean_absolute_difference_in_changes_between_members_as_percent_of_their_mean_size": 3.5}, "rev-vdW-DF2 against RPA+rSE": {"on_each_member's_sign": {"agree": 2, "disagree": 0}, "on_each_pair's_order": {"agree": 1, "disagree": 0}, "mean_difference": 0.18, "mean_absolute_difference_as_percent_of_the_mean_size": 19.6, "mean_absolute_difference_in_changes_between_members_as_percent_of_their_mean_size": 27.9}, "RPBE-D3 against RPA+rSE": {"on_each_member's_sign": {"agree": 2, "disagree": 0}, "on_each_pair's_order": {"agree": 1, "disagree": 0}, "mean_difference": 0.23, "mean_absolute_difference_as_percent_of_the_mean_size": 28.3, "mean_absolute_difference_in_changes_between_members_as_percent_of_their_mean_size": 60.5}, "HSE06-D3 against RPA+rSE": {"on_each_member's_sign": {"agree": 2, "disagree": 0}, "on_each_pair's_order": {"agree": 1, "disagree": 0}, "mean_difference": -0.21, "mean_absolute_difference_as_percent_of_the_mean_size": 22.8, "mean_absolute_difference_in_changes_between_members_as_percent_of_their_mean_size": 9.3}, "ωB97M-V against RPA+rSE": {"on_each_member's_sign": {"agree": 2, "disagree": 0}, "on_each_pair's_order": {"agree": 1, "disagree": 0}, "mean_difference": -0.125, "mean_absolute_difference_as_percent_of_the_mean_size": 13.6, "mean_absolute_difference_in_changes_between_members_as_percent_of_their_mean_size": 5.8}}}]}